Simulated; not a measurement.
{"film": "amorphous In–Ga oxide (In:Ga = 3:1)", "defect": "an oxygen vacancy", "series": "Oxygen vacancies in amorphous In–Ga oxide (In:Ga = 3:1), from site to site", "method": "Plane-wave PAW DFT in our DFT code, at the one k-point (¼, ¼, ¼) and at the film's own fixed lattice. r²SCAN found the structures, with the middle of a smooth cutoff at 330 eV in the searches and then at 540 eV. HSE06, DD-PBE0 and HISS are single points at those structures, at 510 eV. DD-PBE0 has 1/ε∞ = 0.255 of exact exchange, by the film's calculated ε∞, and HISS is a double range-separated hybrid. An even number of electrons was relaxed without spin, and then tested for a lower magnetic state in r²SCAN, but in the hybrids only at saddles with a narrow gap. \"HSE06, relaxed\" is no single point, but has each structure converged again in HSE06. At each charge DFT relaxed starting structures about the site, and for a full shell that stayed there a learned potential proposed more. The lowest form at the site was taken, which needn't be the lowest in the cell. Where hops were searched, it then settled, step by step, into any lower minimum that it reaches with its electrons kept, either over less than 0.2 eV or, if that minimum is no hop away, by a way no higher than its lowest hop. Values are for the settled form unless they say otherwise. A vacancy lies at that O site of the perfect film which is left over when all O are matched to those by the least movement, so it can move while trapped electrons stay on some of the same metals. An ionised one often settles at another site, and its main level then includes that move. Annealing, which wasn't done, would let an ionised one find lower sites and the glass close up further about it, and so raise its levels. A hop moves an O or H by over 1.5 Å to another site, or changes what an H is bonded to. It keeps any trapped electrons at every minimum and saddle on its way, and in r²SCAN has a barrier back of at least 0.15 eV. Its barrier is r²SCAN's highest saddle over the start, with no zero-point energy or correction for images. Where it has several, those within 0.1 eV of that one were tested too, and some lower ones, as where its prefactor is large. Its rate adds the waiting time over any of them that lengthens the wait by a quarter or more in some method. An untested one may still be the slowest. A rate is along that one way, and counts no time in any minimum but the start. A hop's end may fall further. A single hop may be undone, so these aren't the activation energies of diffusion. Climbing-image nudged elastic bands (NEBs) ran towards the likeliest neighbouring minima. A saddle was sought at each hump, and any that converged was relaxed down both sides, until saddles, or NEBs with no hump, joined the two ends, or a few rounds had run. The lowest hops found are given, with each sort of end in turn. Rates are from harmonic transition-state theory with quantum modes and no thermal expansion, times Skodje and Truhlar's tunnelling factor for a parabolic barrier. A prefactor is one saddle's rate divided by exp(−barrier/kT), so it includes the zero-point energy, which the barrier leaves out. Every method's rate has r²SCAN's prefactor, in which any other mode within 15 cm⁻¹ of zero counts as 15. The modes are the whole cell's, at the lower cutoff. Structures and charges are r²SCAN's. In, Ga and Zn count as bonded to O within 2.65, 2.35 and 2.5 Å, and to H within 2.45, 2.2 and 2.25. A bond to O is broken or made if it passes that by 0.15 Å on both sides. Coordinates are in Å from the O, the vacant site, the H or the middle of two H.", "film's_making": "The film is modelled by 8 cubic, periodic and stoichiometric cells of 180 atoms, with no surface and no hydrogen of their own. A learned potential cooled each from a melt, at 10 K/ps from 1,900 to 700 K, at no pressure. r²SCAN relaxed the cells to zero pressure, though a cube keeps a shear stress of about 1 GPa, and aged them: it put a vacancy (neutral, and +2) or a proton at each O, or a hydride beside each metal atom, relaxed, undid that and relaxed again, and kept any form that was over 0.04 eV lower with no O–O or metal–metal bond. A wider search can still find lower ones. A sputtered or ALD film isn't made so, and its structure may differ.", "known_errors": "At 34 sites r²SCAN's search was repeated with twice the effort and another seed. Of their 50 lowest barriers, 37 stayed within 0.05 eV. The rest moved by a median of 24%, and three several-fold, mostly as the defect began in another form. At the full cutoff and with opposite finite differences, 12 hops' r²SCAN prefactors moved by 0.08 of a decade (root mean square; 20%), but the harmonic approximation itself wasn't tested. Converged again in cells eight times as large, in r²SCAN at the lower cutoff, 61 barriers moved by 0.10 eV (root mean square; 12% of their mean), and most where the defect rearranges the film widely. Nine more had saddles whose filled level lay over r²SCAN's conduction edge or within 0.3 eV of it, and at least four of those ionised. Even with their electrons kept at the defect, the nine fell by 25% on average (17% in HSE06 at those structures), and two by over 75%. At the same structures, 31 r²SCAN barriers differed in VASP by 0.05 eV (root mean square; 6%). Against the RPA at the same structures, 36 barriers of defects with H were on average 12% lower in r²SCAN, and 7 to 8% in HSE06 and DD-PBE0, while HISS's scattered by 12%. For 24 of bare vacancies, the root mean square difference was 5% in HSE06 and DD-PBE0, 10% in r²SCAN and 14% in HISS. ", "lab_check": "We found no measured barrier or rate that is known to be this defect's, so these values are unchecked. Models of films' anneals and transistors' drift that were built on like calculations have missed their tests against measurements.", "cell": {"atoms": "In54 Ga18 O108", "side_Å": 13.21, "film's_density_g/cm³": 6.51}, "site": "cell 5, site 89 (In4), an O that was chosen at random, apart from its cell's others", "charges": [{"charge": "+2", "start": {"vacant_O_site_in_the_perfect_film": {"its_metals_(and_how_many_O_each_has)": "In at 2.15 Å (5 O), In at 2.16 Å (6 O), In at 2.17 Å (6 O), In at 2.21 Å (6 O)", "Bader_charge_e": -1.3, "electron's_potential_energy_over_the_mean_at_O_eV": -0.45}}, "search": "13 relaxations at neighbouring places, 36 NEBs and 41 saddles", "hops": [{"hop": "the vacancy moves", "saddles_on_the_way": 2, "at_the_highest": "a rearrangement on the way", "film's_change": {"furthest_move": "O by 1.95 Å", "move_over_0.5_Å": "11 O and 1 In", "bonds_broken": "7 In–O and 1 Ga–O", "bonds_made": "8 In–O and 1 Ga–O"}, "saddle": {"its_unstable_mode_moves_most": "O", "moving_O's_metals": "In at 2.07 Å (5 O), In at 2.08 Å (6 O), In at 2.34 Å (6 O)", "atoms_within_3.5_Å_of_the_moving_O_xyz": "O 0.00 0.00 0.00; In -0.10 -1.73 -1.12; In 0.45 1.08 1.73; In -2.14 0.81 -0.47; O -1.39 2.17 1.10; O 1.50 2.46 0.18; In 2.49 1.06 -1.05; O -2.43 -1.11 -1.20; O -0.30 -2.95 0.45; In -1.66 -1.67 2.11; O -1.46 1.52 -2.36; O 1.19 1.59 -2.54; O 2.09 -0.13 2.62; O -1.02 0.28 3.26; O -0.44 -1.41 -3.10", "imaginary_wavenumber_cm⁻¹": 84}, "end": {"metals_about_the_emptied_site": "In4"}, "end_over_the_start_eV": {"r²SCAN": -1.04, "HSE06": -1.08, "DD-PBE0": -1.09, "HISS": -1.19}, "barrier_eV": {"r²SCAN": 0.34, "HSE06": 0.43, "DD-PBE0": 0.44, "HISS": 0.54}, "barrier's_range_across_methods": {"eV": 0.21, "percent_of_their_mean": 47}, "zero-point_change_eV": -0.04, "other_saddles_that_slow_it": [{"over_r²SCAN's_highest_eV": {"r²SCAN": -0.01, "HSE06": -0.11, "DD-PBE0": -0.11, "HISS": -0.25}, "imaginary_wavenumber_cm⁻¹": 73, "zero-point_change_eV": -0.01, "prefactor_THz": {"100 °C": 29.0, "250 °C": 30.0, "400 °C": 31.0}}], "rates": {"100 °C": {"prefactor_THz": 13.0, "log10_of_the_rate_per_second": {"r²SCAN": 8.4, "HSE06": 7.3, "DD-PBE0": 7.2, "HISS": 5.8}, "range_in_decades": 2.7}, "250 °C": {"prefactor_THz": 11.0, "log10_of_the_rate_per_second": {"r²SCAN": 9.7, "HSE06": 8.9, "DD-PBE0": 8.9, "HISS": 7.8}, "range_in_decades": 1.9}, "400 °C": {"prefactor_THz": 11.0, "log10_of_the_rate_per_second": {"r²SCAN": 10.4, "HSE06": 9.8, "DD-PBE0": 9.8, "HISS": 9.0}, "range_in_decades": 1.4}}, "notes": ["Its rates count the other saddle given too, while the barrier and the prefactor beside them are those of r²SCAN's highest alone. A height over it is from single points at both saddles, as the search left them, with spin tested only at a narrow gap."]}, {"hop": "the vacancy moves", "saddles_on_the_way": 4, "film's_change": {"furthest_move": "O by 2.19 Å", "move_over_0.5_Å": "8 O and 2 In", "bonds_broken": "6 In–O and 1 Ga–O", "bonds_made": "10 In–O and 1 Ga–O"}, "saddle": {"its_unstable_mode_moves_most": "O", "moving_O's_metals": "In at 2.03 Å (5 O), In at 2.05 Å (5 O), In at 2.29 Å (6 O)", "atoms_within_3.5_Å_of_the_moving_O_xyz": "O 0.00 0.00 0.00; In -1.80 -0.23 -0.90; In 1.34 -0.07 1.56; In 0.74 1.64 -1.40; O 2.48 1.00 0.07; O -0.75 0.55 -2.69; O -2.45 -1.14 1.15; O -0.31 -0.58 2.95; In -1.90 0.57 2.35; O -1.28 2.75 -1.21; In 1.20 -2.70 -1.45; O 1.98 0.36 -2.65; In -1.04 -2.67 1.72", "imaginary_wavenumber_cm⁻¹": 94}, "end": {"metals_about_the_emptied_site": "In2Ga2"}, "end_over_the_start_eV": {"r²SCAN": -1.34, "HSE06": -1.32, "DD-PBE0": -1.32, "HISS": -1.37}, "barrier_eV": {"r²SCAN": 0.45, "HSE06": 0.51, "DD-PBE0": 0.52, "HISS": 0.58}, "barrier's_range_across_methods": {"eV": 0.13, "percent_of_their_mean": 26}, "zero-point_change_eV": -0.01, "other_saddles_that_slow_it": [{"over_r²SCAN's_highest_eV": {"r²SCAN": -0.07, "HSE06": -0.04, "DD-PBE0": -0.03, "HISS": 0.01}, "imaginary_wavenumber_cm⁻¹": 81, "zero-point_change_eV": -0.02, "prefactor_THz": {"100 °C": 3.4, "250 °C": 3.2, "400 °C": 3.2}}, {"over_r²SCAN's_highest_eV": {"r²SCAN": -0.09, "HSE06": -0.03, "DD-PBE0": -0.03, "HISS": 0.05}, "imaginary_wavenumber_cm⁻¹": 83, "zero-point_change_eV": -0.04, "prefactor_THz": {"100 °C": 10.0, "250 °C": 8.9, "400 °C": 8.5}}], "rates": {"100 °C": {"prefactor_THz": 5.0, "log10_of_the_rate_per_second": {"r²SCAN": 6.6, "HSE06": 5.6, "DD-PBE0": 5.5, "HISS": 4.2}, "range_in_decades": 2.4}, "250 °C": {"prefactor_THz": 5.1, "log10_of_the_rate_per_second": {"r²SCAN": 8.2, "HSE06": 7.5, "DD-PBE0": 7.4, "HISS": 6.5}, "range_in_decades": 1.8}, "400 °C": {"prefactor_THz": 5.1, "log10_of_the_rate_per_second": {"r²SCAN": 9.2, "HSE06": 8.5, "DD-PBE0": 8.5, "HISS": 7.8}, "range_in_decades": 1.4}}, "notes": ["Its rates count the other saddles given too, while the barrier and the prefactor beside them are those of r²SCAN's highest alone. A height over it is from single points at both saddles, as the search left them, with spin tested only at a narrow gap."]}, {"hop": "the vacancy moves", "saddles_on_the_way": 2, "at_the_highest": "a rearrangement on the way", "film's_change": {"furthest_move": "O by 2.27 Å", "move_over_0.5_Å": "6 O and 2 In", "bonds_broken": "5 In–O and 1 Ga–O", "bonds_made": "6 In–O and 2 Ga–O"}, "saddle": {"its_unstable_mode_moves_most": "O", "moving_O's_metals": "In at 2.07 Å (5 O), In at 2.12 Å (5 O)", "atoms_within_3.5_Å_of_the_moving_O_xyz": "O 0.00 0.00 0.00; In -1.51 -0.96 -1.04; In 1.00 1.64 -0.90; Ga 1.96 -0.26 1.81; In -1.06 1.69 1.83; O 2.52 1.24 0.60; O 0.01 2.85 0.43; O 0.54 0.69 2.79; In 1.82 -2.13 -1.03; O -1.90 -2.39 0.30; O 0.02 -2.29 -2.07; O -0.42 2.31 -2.40; O 3.03 -1.48 0.63; In -0.50 -2.95 1.72", "imaginary_wavenumber_cm⁻¹": 104}, "end": {"metals_about_the_emptied_site": "In4"}, "end_over_the_start_eV": {"r²SCAN": -1.29, "HSE06": -1.38, "DD-PBE0": -1.39, "HISS": -1.54}, "barrier_eV": {"r²SCAN": 0.48, "HSE06": 0.43, "DD-PBE0": 0.43, "HISS": 0.4}, "barrier's_range_across_methods": {"eV": 0.08, "percent_of_their_mean": 18}, "zero-point_change_eV": 0.02, "other_saddles_that_slow_it": [{"over_r²SCAN's_highest_eV": {"r²SCAN": -0.1, "HSE06": -0.13, "DD-PBE0": -0.13, "HISS": -0.16}, "imaginary_wavenumber_cm⁻¹": 81, "zero-point_change_eV": 0.02, "prefactor_THz": {"100 °C": 3.3, "250 °C": 3.8, "400 °C": 4.0}}], "rates": {"100 °C": {"prefactor_THz": 9.1, "log10_of_the_rate_per_second": {"r²SCAN": 6.5, "HSE06": 7.1, "DD-PBE0": 7.1, "HISS": 7.6}, "range_in_decades": 1.1}, "250 °C": {"prefactor_THz": 11.0, "log10_of_the_rate_per_second": {"r²SCAN": 8.3, "HSE06": 8.8, "DD-PBE0": 8.8, "HISS": 9.1}, "range_in_decades": 0.8}, "400 °C": {"prefactor_THz": 11.0, "log10_of_the_rate_per_second": {"r²SCAN": 9.3, "HSE06": 9.7, "DD-PBE0": 9.7, "HISS": 10.0}, "range_in_decades": 0.7}}, "notes": ["Its rates count the other saddle given too, while the barrier and the prefactor beside them are those of r²SCAN's highest alone. A height over it is from single points at both saddles, as the search left them, with spin tested only at a narrow gap."]}], "notes": ["At the start, relaxing in HSE06 led to another structure, with a move of 0.7 Å, so that has no value."]}, {"charge": "0", "start": {"vacant_O_site_in_the_perfect_film": {"its_metals_(and_how_many_O_each_has)": "In at 2.15 Å (5 O), In at 2.16 Å (6 O), In at 2.17 Å (6 O), In at 2.21 Å (6 O)", "Bader_charge_e": -1.3, "electron's_potential_energy_over_the_mean_at_O_eV": -0.45}, "trapped_electrons": {"of_the_highest_filled_level": "In with 3 O has 20% (and gains 0.82 e), In with 5 O has 7% (and gains 0.24 e), In with 5 O has 6% (and gains 0.20 e)", "closest_of_those_metals": "In–In at 3.10 Å, against 3.64 in the perfect film"}}, "search": "14 relaxations at neighbouring places, 15 NEBs and 12 saddles", "ionising": "It can give electrons to the conduction band. In r²SCAN the lowest such way found has its top 0.70 eV over the start. That is only an upper bound, and has no rate, since the band lies well over its true edge at this k-point. That way is lower than any hop that was found at this charge, so in r²SCAN it would probably ionise first.", "hops": [{"hop": "the vacancy moves", "saddles_on_the_way": 1, "film's_change": {"furthest_move": "O by 2.78 Å", "move_over_0.5_Å": "1 O and 2 In", "bonds_broken": "2 In–O", "bonds_made": "4 In–O"}, "saddle": {"its_unstable_mode_moves_most": "O", "moving_O's_metals": "In at 2.02 Å (5 O), In at 2.03 Å (5 O), In at 2.29 Å (5 O)", "atoms_within_3.5_Å_of_the_moving_O_xyz": "O 0.00 0.00 0.00; In 0.53 -1.72 0.91; In -0.11 1.07 -1.72; In -0.66 1.61 1.49; O 0.77 2.48 0.04; O 1.07 0.74 2.37; O -1.18 -0.47 -2.65; In 2.47 1.35 0.86; O -0.78 -2.92 -0.26; In -2.78 -0.41 1.46; O -1.29 -1.80 2.40; O 1.84 -2.72 -0.65; In -2.21 -2.05 -1.56", "imaginary_wavenumber_cm⁻¹": 210}, "end": {"trapped_electrons": {"of_the_highest_filled_level": "In with 4 O has 21% (and gains 0.68 e), In with 4 O has 14% (and gains 0.40 e)", "closest_of_those_metals": "In–In at 2.79 Å, against 3.37 in the perfect film"}, "metals_about_the_emptied_site": "In4"}, "end_over_the_start_eV": {"r²SCAN": -0.66, "HSE06": -0.74, "DD-PBE0": -0.74, "HISS": -0.85, "HSE06, relaxed": -0.73}, "barrier_eV": {"r²SCAN": 1.56, "HSE06": 1.61, "DD-PBE0": 1.67, "HISS": 1.81, "HSE06, relaxed": 1.57}, "barrier's_range_across_methods": {"eV": 0.26, "percent_of_their_mean": 16}, "zero-point_change_eV": 0.01, "rates": {"100 °C": {"prefactor_THz": 1.5, "log10_of_the_rate_per_second": {"DD-PBE0": -10.4, "HISS": -12.3, "HSE06, relaxed": -9.1}, "range_in_decades": 3.2}, "250 °C": {"prefactor_THz": 1.6, "log10_of_the_rate_per_second": {"DD-PBE0": -3.9, "HISS": -5.3, "HSE06, relaxed": -3.0}, "range_in_decades": 2.3}, "400 °C": {"prefactor_THz": 1.7, "log10_of_the_rate_per_second": {"DD-PBE0": -0.3, "HISS": -1.4, "HSE06, relaxed": 0.4}, "range_in_decades": 1.8}}, "notes": ["At the saddle, in r²SCAN and HSE06, the highest filled level lies over the conduction edge or within 0.3 eV of it, so in a larger cell the band may take its electrons."]}]}], "note_on_the_runs": "A run of rough relaxations has up to four, with the time of all and the steps of the longest.", "run_times": ["rough r²SCAN relaxations of a search, in our DFT code, 8 runs (179 atoms): 78 to 512 s each on 8 vCPUs (AMD EPYC).", "rough r²SCAN bands, with their saddles and descents, in our DFT code, 51 runs (179 atoms): 146 to 1,743 s each on 8 vCPUs (AMD EPYC, Intel Xeon).", "r²SCAN saddle search and single point, in our DFT code, 5 runs (179 atoms): 273 to 420 s each on 8 vCPUs (AMD EPYC).", "single points in HSE06, DD-PBE0, HISS, with the search for lower states, in our DFT code, 8 runs (179 atoms): 38 to 111 s each on one H200.", "HSE06 saddle search and single point, in our DFT code, 4 runs (179 atoms): 29 to 35 s each on one H200.", "r²SCAN relaxation and single point, in our DFT code, 4 runs (179 atoms): 196 to 394 s each on 8 vCPUs (AMD EPYC).", "HSE06 relaxation and single point, in our DFT code, 4 runs (179 atoms): 19 to 21 s each on one H200.", "the whole cell's rough r²SCAN force constants, by finite differences, in our DFT code, 6 runs (179 atoms): 173 to 256 s each on one H200.", "the whole cell's rough r²SCAN force constants, by finite differences, in our DFT code, 4 runs (179 atoms): 207 to 283 s each on one H100.", "single points in r²SCAN, HSE06, DD-PBE0, HISS, with the search for lower states, in our DFT code, 7 runs (179 atoms): 41 to 47 s each on one H100."]}